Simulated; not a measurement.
{"material": "Fm-3m LaAs(100) on Cmc2₁ BaZnF₄(010)", "family": "junctions of semiconductors and insulators", "design": {"substrate": "BaZnF4", "film": "LaAs", "fit": 1}, "method": "Our DFT code. r²SCAN+rVV10 with PAW at 480 eV and a dipole correction, on two stoichiometric slabs that meet at one interface, in vacuum. A metal's slab is about 12 Å thick, and another's about 18 to 22 Å, or less in the densest crystals. The learned potential PET-MAD, with D3, thins the strained film, relaxes each slab's far face, and searches the placings of a few stored endings. It moves a magnetic metal, and some other magnets, only as a whole, and those thin as a usual metal does. For up to three pairs of endings, DFT then relaxes up to 6 Å on each side of the interface, with the rest of the film rigid, and the same atoms of each slab alone. The values are those of the pair with the highest work of separation less the cost of its two cuts, which is the potential's less what the bare slabs gain in DFT. Band edges are the unstrained bulk crystals' in HSE06, plus spin–orbit shifts from r²SCAN in VASP where an element is as heavy as Cu (in a magnet, only with Se, Br, Te or I). They are lined up by the atoms' potentials in each slab's middle, and followed to the interface along any field there. Where a metal's carriers enter r²SCAN's own bands, they are read just behind the relaxed atoms. The crystals were relaxed once beforehand in VASP's r²SCAN+rVV10, and PET-MAD ranked their faces.", "check_against_measurements": {"summary": "The valence offsets were compared with published measurements on 103 pairs, whatever face was measured, and the conduction offsets on 40, many of them derived from measured gaps. They were 0.91 and 0.93 eV off (root mean square). Half of the valence offsets were within 0.38 eV, but 19 missed by over 1 eV, and the worst by 3.9 eV. Sorted afterwards, those with a face that is said to be made neutral by a partly filled plane, or with a warning of a field, did no better than predicting no change, and those with a gap of over 6 eV were about 1.2 eV off. The work and the dipole are unchecked. About a fifth of the library was added after this comparison: most of its magnets, ordered alloys and semimetals, every crystal of over 24 atoms, and those with Pr, Nd or a noble gas.", "properties": {"valence offset": {"bar": "missed, with a mean error in a change of 0.92 eV, against a bar of 0.35 and 1.76 for predicting no change", "least_change_taken_as_resolved": "0.95 eV"}, "conduction offset": {"bar": "missed, with a mean error in a change of 0.70 eV, against a bar of 0.35 and 1.42 for predicting no change", "least_change_taken_as_resolved": "0.95 eV"}}}, "known_limit": "Our DFT code often warns that a k-mesh, which is shifted off Γ, lacks the crystal's symmetry. For 107 bulk crystals with that warning, the HSE06 gaps were within 0.1 eV of VASP's. Its effect on the slabs is untested.", "no_result": "LaAs has no gap in HSE06 with spin–orbit coupling.", "run_times": ["structure search with the learned potential PET-MAD and D3 (172 atoms): 286 s on 16 vCPUs (AMD EPYC).", "r²SCAN+rVV10 potentials and edges of a bulk crystal in our DFT code, 2 runs (2 to 12 atoms): 5 to 6 s each on 16 vCPUs (AMD EPYC).", "HSE06 band edges of a bulk crystal in our DFT code, 2 runs (2 to 12 atoms): 5 to 31 s each on 16 vCPUs (AMD EPYC, Intel Xeon)."]}